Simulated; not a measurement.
{"series": "Pairs of Ca on a site of Al with a defect on a site of Al in wurtzite AlN, at the charge -1", "what_changes": "the partner", "about": "These values are gathered from the members' own records, and the series may have further members that aren't given here. A pair of members is compared in the methods that have both. The methods disagree on it if two put it in opposite orders, each by more than any stated margin, and it's otherwise too close to tell if one is within that margin. Signs are counted likewise. A percentage is null where the mean size is within the margin. Agreement between methods doesn't show that they're right.", "quantities": [{"quantity": "the relaxation volume with the Fermi level tied to the valence band's edge, in Å³", "methods_and_checks": ["Plane-wave PAW DFT, from supercells' stresses, with each method on its own lattice. Against measurements, and as a share of their mean size, HSE06 missed the volumes of 12 dopants in Si, Ge, GaAs and diamond by 20% on average, the pressure shifts of 16 levels in Si, Ge, GaAs and InP by 19%, and the traceless dipoles of 6 defects in Si and diamond by 26%, with every clear sign right. Most of those levels' shifts are largely the band's own. No other host was checked, and so no oxide or nitride."], "members": [{"member": "B on a site of Al", "HSE06": 6.4, "DD-r²SCAN": 6.5, "r²SCAN": 6.3}, {"member": "Be on a site of Al", "HSE06": 7.3, "DD-r²SCAN": 7.5, "r²SCAN": 7.3}, {"member": "Ca on a site of Al", "HSE06": 24.8, "DD-r²SCAN": 24.7, "r²SCAN": 24.5}, {"member": "Hf on a site of Al", "HSE06": 22.0, "DD-r²SCAN": 21.9, "r²SCAN": 21.8}, {"member": "Mg on a site of Al", "HSE06": 16.8, "DD-r²SCAN": 16.7, "r²SCAN": 16.6}, {"member": "Ti on a site of Al", "HSE06": 17.5, "DD-r²SCAN": 17.6, "r²SCAN": 17.3}, {"member": "Zn on a site of Al", "HSE06": 15.9, "DD-r²SCAN": 15.8, "r²SCAN": 15.4}, {"member": "Zr on a site of Al", "HSE06": 21.9, "DD-r²SCAN": 22.1, "r²SCAN": 22.1}], "agreement": {"margin": 0.7, "all methods": {"on_each_member's_sign": {"agree": 8, "disagree": 0}, "on_each_pair's_order": {"agree": 26, "disagree": 0, "too_close_to_tell": 2}}, "DD-r²SCAN against HSE06": {"on_each_member's_sign": {"agree": 8, "disagree": 0}, "on_each_pair's_order": {"agree": 26, "disagree": 0, "too_close_to_tell": 2}, "mean_difference": 0.025, "mean_absolute_difference_as_percent_of_the_mean_size": 0.8, "mean_absolute_difference_in_changes_between_members_as_percent_of_their_mean_size": 2.0}, "r²SCAN against HSE06": {"on_each_member's_sign": {"agree": 8, "disagree": 0}, "on_each_pair's_order": {"agree": 26, "disagree": 0, "too_close_to_tell": 2}, "mean_difference": -0.162, "mean_absolute_difference_as_percent_of_the_mean_size": 1.3, "mean_absolute_difference_in_changes_between_members_as_percent_of_their_mean_size": 3.0}}}]}